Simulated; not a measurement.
{"series": "Core-level shifts of Be in zinc-blende BAs", "what_changes": "its site, its partner and the charge", "about": "These values are gathered from the members' own records, and the series may have further members that aren't given here. A pair of members is compared in the methods that have both. The methods disagree on it if two put it in opposite orders, each by more than any stated margin, and it's otherwise too close to tell if one is within that margin. Signs are counted likewise. A percentage is null where the mean size is within the margin. Agreement between methods doesn't show that they're right.", "quantities": [{"quantity": "its Be 1s shift, against the line of Be_B(-1) in the same crystal, in eV", "methods_and_checks": ["Each is a ΔSCF shift in VASP, with a whole core hole, on r²SCAN's structure in a cell of 216 sites, and is positive for a higher binding energy. A small v is a vacancy. This method missed its lab check: r²SCAN's shifts of hosts' atoms were a mean 56% off those measured for the same bonds at surfaces, at interfaces and in films, mostly too large at charged defects and too small at neutral ones, and its shifts of guests were 89% off. That of Si–H in silicon had the wrong sign, and no metal's line was checked. For Be 1s, r²SCAN's initial-state shifts are rough, and so are its screening parts. The whole shifts aren't affected. With one k-point, atoms that should be alike beside a deep defect in silicon can differ in their places and shifts, and the most shifted of them is the one given. This host has shown the same error."], "members": [{"member": "As_B–Be_B(+1)", "note": "The Be has 4 As at 2.12 to 2.13 Å.", "r²SCAN": 0.91, "HSE06": 0.93, "PBEsol": 0.89}, {"member": "As_B–Be_B(-1)", "note": "The Be has 4 As at 2.12 to 2.14 Å.", "r²SCAN": 0.23, "HSE06": 0.23, "PBEsol": 0.22}, {"member": "Be_B–H_i(0)", "note": "The Be has 1 H at 1.40 Å and 4 As at 2.10 to 2.44 Å.", "r²SCAN": 1.26, "HSE06": 1.26, "PBEsol": 1.18}, {"member": "Be_B–Si_B(0)", "note": "The Be has 4 As at 2.13 Å.", "r²SCAN": 0.5, "HSE06": 0.51, "PBEsol": 0.49}, {"member": "Be_B–v_As(0)", "note": "The Be has 3 As at 2.18 Å.", "r²SCAN": 1.7, "HSE06": 1.79, "PBEsol": 1.67}], "agreement": {"margin": 0.1, "all methods": {"on_each_member's_sign": {"agree": 5, "disagree": 0}, "on_each_pair's_order": {"agree": 10, "disagree": 0}}, "HSE06 against r²SCAN": {"on_each_member's_sign": {"agree": 5, "disagree": 0}, "on_each_pair's_order": {"agree": 10, "disagree": 0}, "mean_difference": 0.024, "mean_absolute_difference_as_percent_of_the_mean_size": 2.6, "mean_absolute_difference_in_changes_between_members_as_percent_of_their_mean_size": 5.4}, "PBEsol against r²SCAN": {"on_each_member's_sign": {"agree": 5, "disagree": 0}, "on_each_pair's_order": {"agree": 10, "disagree": 0}, "mean_difference": -0.03, "mean_absolute_difference_as_percent_of_the_mean_size": 3.3, "mean_absolute_difference_in_changes_between_members_as_percent_of_their_mean_size": 4.3}}}]}